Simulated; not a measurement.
{"material": "Fm-3m HfC(100) on Cmc2₁ BaZnF₄(010)", "family": "metals on semiconductors and insulators", "design": {"substrate": "BaZnF4", "film": "HfC", "fit": 1}, "method": "One abrupt interface between two stoichiometric slabs in vacuum, at 0 K, with the film strained to the substrate. Indices are on the axes of each space group's standard setting. Each crystal was relaxed beforehand in r²SCAN+rVV10 in VASP. The learned potential PET-MAD ranked its faces and endings, and with D3 chose the arrangement, and but for magnetic metals and some other magnets set the film's thinning and inner displacements and each slab's far face, which DFT holds as they are. r²SCAN+rVV10 in our DFT code (PAW, 480 eV, dipole correction) relaxed up to 6 Å on each side of the interface, and the same atoms of each slab alone, for up to three pairs of endings. The values are those of the pair with the highest work of separation less the cost of its two cuts, which is the potential's less what the bare slabs gain in DFT. Band edges are those of the unstrained bulk crystals in HSE06, plus any spin–orbit shift from r²SCAN in VASP, lined up by the atoms' potentials in each slab's middle, and followed to the interface along any field there.", "check_against_measurements": {"summary": "The barriers were compared with published measurements on 249 pairs, whatever face was measured and with a pair's two barriers related by its measured gap, and were 0.45 eV off for electrons and 0.53 for holes (root mean square), with the largest misses on wide gaps. Their differences between two substrates under one metal beat predicting none, though for electrons only narrowly without the gaps of over 5 eV, but those between two metals on one substrate didn't: they were 0.44 eV off against 0.38, though 70% of those measured at 0.2 eV or more had the right sign. The works were compared with those of 62 pairs, mostly from liquid drops on ceramics or glass and then raised by 28% (the median by which the solid metals' calculated surface energies exceed their liquids' measured surface tensions), and were 0.76 J/m² too high on average, most of all on nitrides, SiC and diamond, and their differences were worse than predicting none (1.04 against 0.54 J/m²). The dipole is unchecked. Where two metals' barriers were calculated to differ by 0.65 eV or more, the measured difference was typically a third of that, so a ranking of metals is the calculation's, and may not hold in real contacts. The 25 electron barriers that were calculated at 0.6 eV or less, with 1.5 eV or more for holes, were 0.5 eV too low on average. About a fifth of the library was added after this comparison: most of its magnets, ordered alloys and semimetals, every crystal of over 24 atoms, and those with Pr, Nd or a noble gas. Eleven electron barriers with those metals, seven of them Cr's, were then 0.77 eV off, or 0.43 without Cr on BN, which was 2.2 eV too low. Three more were stopped unfinished.", "properties": {"electron barrier": {"bar": "missed, with an error in a change of substrate of 0.63 eV, against a bar of 0.40 and 1.31 for predicting no change", "least_change_taken_as_resolved": "0.65 eV"}, "hole barrier": {"bar": "missed, with an error in a change of substrate of 0.80 eV, against a bar of 0.40 and 1.71 for predicting no change", "least_change_taken_as_resolved": "0.8 eV"}}, "failed": {"a barrier's change between two metals on one substrate": "an error of 0.44 eV, against a bar of 0.40 and 0.38 for predicting no change", "work of separation": "an error in a change of 1.04 J/m², against a bar of 0.45 and 0.54 for predicting no change"}}, "warnings": ["Nothing tests how far the two crystals would react in time, or whether this interface could be grown. Other faces, endings or oxygen contents can give very different values."], "caution": "Some of these results are doubtful; see the notes after them.", "substrate": {"formula": "BaZnF4", "space_group": "Cmc2_1", "lattice_lengths_A": [4.213, 14.326, 5.765], "face": "(010)", "cells_in_the_ending": 1, "outer_planes_before_relaxing": "F, F at 0.4 Å, Ba at 0.8 Å, ZnF at 1.7 Å", "on_the_relaxed_bare_face": "each element's outermost atom lies at a depth of 0.0 Å for F, 0.9 Å for Ba and 1.4 Å for Zn", "hse06_gap_eV": 7.17, "r2scan_rvv10_gap_without_spin_orbit_coupling_eV": 5.39, "spin_orbit_coupling_included": true, "bare_ionisation_energy_eV": 9.12, "bare_electron_affinity_eV": 1.95}, "film": {"formula": "HfC", "space_group": "Fm-3m", "lattice_lengths_A": [4.632, 4.632, 4.632], "face": "(100)", "cells_in_the_ending": 1, "outer_planes_before_relaxing": "HfC, HfC at 2.3 Å", "on_the_relaxed_bare_face": "each element's outermost atom lies at a depth of 0.0 Å for C and 0.1 Å for Hf", "note": "The lattice lengths are the unstrained crystal's, and the bare levels the strained film's.", "bare_work_function_eV": 4.12}, "fit": "9 cells of HfC(100) on 4 of BaZnF₄(010), with [013] along [10-1], in 97.1 Å² and 234 atoms; the film is strained by +3.2% and −2.5% in the plane and +0.1% along its normal", "values": {"electron_barrier_eV": 0.91, "hole_barrier_eV": 6.26, "work_of_separation_J_per_m2": 0.68, "shortest_distance_across_A": 2.21, "interface_dipole_eV": 1.27}, "standard_errors": {}, "definitions": {"electron_barrier_eV": "The substrate's conduction edge less the Fermi level.", "hole_barrier_eV": "The Fermi level less the substrate's valence edge.", "work_of_separation_J_per_m2": "The energy to part the interface into two relaxed slabs, with the film still strained.", "shortest_distance_across_A": "The shortest distance between an atom of the substrate and one of the film.", "interface_dipole_eV": "How far joining raises the film's levels against the substrate's, from where a common vacuum level puts them."}, "search": ["the learned potential PET-MAD, with D3's dispersion, relaxed 32 placings, and has a work of separation of 0.92 J/m² for this one", "BaZnF₄ ends, before relaxing and in one cell of its face, in F, F at 0.4 Å, Ba at 0.8 Å, ZnF at 1.7 Å", "HfC ends, before relaxing and in one cell of its face, in HfC, HfC at 2.3 Å"], "other_endings": [], "bonding": "shortest distance across 2.21 Å (Hf–F, the film's atom first); contacts within 1.17 times their covalent radii and 0.7 Å of both atoms' shortest: Hf–F 7.2 per nm² at 2.21–2.64 Å, C–Ba 3.1 per nm² at 3.17–3.20 Å, Hf–Ba 1.0 per nm² at 3.37 Å", "structure": {"cell_A": [[4.213, 5.765, 0.0], [-12.638, 5.765, 0.0], [0.0, 0.0, 44.8]], "symbols": "F F Ba Zn F F F F Zn Ba F F F F Ba Zn F F F F Zn Ba F F F F Ba Zn F F F F Zn Ba F F F F Ba Zn F F F F Zn Ba F F F F Ba Zn F F F F Zn Ba F F F F Ba Zn F F F F Zn Ba F F F F Ba Zn F F F F Zn Ba F F F F Ba Zn F F F F Zn Ba F F F F Ba Zn F F F F Zn Ba F F F F Ba Zn F F F F Zn Ba F F F F Ba Zn F F F F Zn Ba F F F F Ba Zn F F F F Zn Ba F F Hf C Hf C Hf C Hf C Hf C Hf C Hf C Hf C Hf C Hf C Hf C Hf C Hf C Hf C Hf C Hf C Hf C Hf C Hf C Hf C Hf C Hf C Hf C Hf C Hf C Hf C Hf C Hf C Hf C Hf C Hf C Hf C Hf C Hf C Hf C Hf C Hf C Hf C Hf C Hf C Hf C Hf C Hf C Hf C Hf C", "substrate_atoms": 144, "positions_from_the_learned_potential_A": [[-6.32, 10.1, 6.7], [-6.32, 7.29, 7.13], [-4.22, 8.71, 7.64], [-10.53, 5.64, 8.14], [-8.42, 5.59, 8.39], [-6.32, 9.59, 9.22], [-6.32, 6.63, 9.89], [-4.21, 8.41, 10.63], [-6.32, 8.44, 10.82], [-8.43, 5.75, 11.6], [-6.32, 10.0, 11.99], [-6.32, 7.24, 12.4], [-8.43, 10.12, 13.82], [-4.21, 7.12, 14.23], [-6.32, 8.64, 14.62], [-8.43, 5.56, 15.41], [-10.53, 5.52, 15.58], [-4.21, 9.46, 16.29], [-8.43, 6.58, 17.09], [-6.32, 8.4, 17.8], [-8.43, 8.44, 17.97], [-10.53, 5.75, 18.77], [-8.43, 4.24, 19.16], [-4.21, 7.24, 19.56], [-6.32, 10.12, 20.99], [-6.32, 7.12, 21.39], [-4.21, 8.65, 21.69], [-10.53, 5.54, 22.57], [-8.38, 5.48, 22.84], [-6.44, 9.41, 23.4], [-6.2, 6.74, 24.3], [-8.09, 8.22, 25.72], [-6.09, 8.57, 25.18], [-8.9, 10.63, 25.6], [-6.27, 10.36, 25.82], [-5.25, 7.68, 26.71], [-6.32, 4.34, 6.7], [-2.11, 7.29, 7.13], [-4.22, 2.94, 7.64], [-6.32, 5.64, 8.14], [-4.21, 5.59, 8.39], [-6.32, 3.82, 9.22], [-2.11, 6.63, 9.89], [-4.21, 2.65, 10.63], [-2.11, 8.44, 10.82], [-4.21, 5.75, 11.6], [-6.32, 4.24, 11.99], [-2.11, 7.24, 12.4], [-8.43, 4.36, 13.82], [-0.0, 7.12, 14.23], [-2.11, 8.64, 14.62], [-4.21, 5.56, 15.41], [-6.32, 5.52, 15.58], [-4.21, 3.7, 16.29], [-4.21, 6.58, 17.09], [-2.11, 8.4, 17.8], [-4.21, 8.44, 17.97], [-6.32, 5.75, 18.77], [-4.21, 4.24, 19.16], [-0.0, 7.24, 19.56], [-6.32, 4.36, 20.99], [-2.11, 7.12, 21.39], [-4.22, 2.93, 21.66], [-6.28, 5.61, 22.55], [-4.19, 5.75, 22.67], [-5.96, 4.01, 23.67], [-2.01, 6.85, 24.11], [-3.95, 8.77, 24.76], [-6.18, 2.83, 25.24], [-8.21, 5.66, 25.7], [-5.94, 4.43, 26.48], [-1.96, 7.2, 26.64], [2.1, 4.34, 6.7], [-10.53, 7.29, 7.13], [-8.43, 8.71, 7.64], [2.11, 5.64, 8.14], [-8.42, 11.36, 8.39], [2.11, 3.82, 9.22], [-10.53, 6.63, 9.89], [-8.42, 8.41, 10.63], [-10.53, 8.44, 10.82], [-8.43, 11.52, 11.6], [2.11, 4.24, 11.99], [-10.53, 7.24, 12.4], [0.0, 4.36, 13.82], [-8.43, 7.12, 14.23], [-10.53, 8.64, 14.62], [-8.43, 11.32, 15.41], [2.11, 5.52, 15.58], [-8.43, 9.46, 16.29], [0.0, 0.81, 17.09], [-10.53, 8.4, 17.8], [0.0, 2.67, 17.97], [2.11, 5.75, 18.77], [-8.43, 10.0, 19.16], [-8.43, 7.24, 19.56], [2.11, 4.36, 20.99], [-10.53, 7.12, 21.39], [-8.42, 8.66, 21.63], [2.08, 5.53, 22.53], [-8.43, 11.27, 22.82], [2.07, 3.74, 23.81], [-10.31, 6.74, 24.19], [-0.34, 2.65, 24.63], [1.42, 2.21, 25.3], [-0.17, 5.5, 25.56], [1.44, 3.65, 26.57], [-11.88, 6.71, 26.67], [-2.11, 4.34, 6.7], [-2.11, 1.53, 7.13], [-0.0, 2.94, 7.64], [-2.11, 5.64, 8.14], [0.0, 5.59, 8.39], [-2.11, 3.82, 9.22], [2.11, 6.63, 9.89], [0.0, 2.65, 10.63], [-2.11, 2.68, 10.82], [-0.0, 5.75, 11.6], [-2.11, 4.24, 11.99], [-2.11, 1.48, 12.4], [-4.21, 4.36, 13.82], [-0.0, 1.35, 14.23], [-2.11, 2.87, 14.62], [-0.0, 5.56, 15.41], [-2.11, 5.52, 15.58], [-0.0, 3.7, 16.29], [0.0, 6.58, 17.09], [-2.11, 2.64, 17.8], [-4.21, 2.67, 17.97], [-2.11, 5.75, 18.77], [-0.0, 4.24, 19.16], [-0.0, 1.48, 19.56], [-2.11, 4.36, 20.99], [-2.11, 1.35, 21.39], [-0.01, 2.87, 21.67], [-2.12, 5.59, 22.52], [-0.02, 5.42, 22.74], [-2.34, 4.08, 23.83], [1.99, 6.55, 24.19], [-4.18, 2.54, 25.07], [-2.23, 2.51, 25.28], [-3.98, 5.73, 25.52], [-2.15, 4.04, 26.56], [1.83, 6.76, 26.66], [-12.04, 6.02, 38.02], [2.94, 4.73, 38.1], [2.94, 4.74, 35.77], [-12.04, 6.02, 35.82], [-12.04, 6.02, 33.49], [2.94, 4.74, 33.49], [2.94, 4.77, 31.18], [-12.03, 6.03, 31.17], [-12.0, 6.05, 28.91], [3.01, 4.75, 28.85], [1.54, 6.66, 38.02], [-0.33, 5.37, 38.1], [-0.33, 5.38, 35.77], [1.54, 6.66, 35.82], [1.54, 6.66, 33.49], [-0.33, 5.38, 33.49], [-0.33, 5.39, 31.17], [1.54, 6.66, 31.15], [1.57, 6.69, 28.87], [-0.31, 5.38, 28.82], [-1.74, 7.3, 38.02], [-3.61, 6.02, 38.1], [-3.61, 6.02, 35.77], [-1.74, 7.3, 35.82], [-1.74, 7.3, 33.49], [-3.61, 6.02, 33.49], [-3.61, 6.01, 31.17], [-1.75, 7.28, 31.15], [-1.75, 7.29, 28.86], [-3.65, 5.98, 28.84], [-5.02, 7.94, 38.02], [-6.89, 6.66, 38.1], [-6.89, 6.66, 35.77], [-5.02, 7.94, 35.82], [-5.01, 7.94, 33.49], [-6.89, 6.66, 33.49], [-6.86, 6.65, 31.21], [-5.02, 7.92, 31.17], [-5.05, 7.94, 28.86], [-6.94, 6.63, 28.9], [-8.29, 8.58, 38.02], [-10.16, 7.3, 38.1], [-10.16, 7.3, 35.77], [-8.29, 8.58, 35.82], [-8.29, 8.58, 33.49], [-10.16, 7.3, 33.49], [-10.18, 7.32, 31.22], [-8.29, 8.58, 31.18], [-8.28, 8.57, 28.99], [-10.11, 7.3, 28.92], [1.07, 3.45, 38.02], [-0.8, 2.17, 38.1], [-0.8, 2.17, 35.77], [1.07, 3.45, 35.82], [1.07, 3.45, 33.49], [-0.8, 2.17, 33.49], [-0.8, 2.19, 31.18], [1.08, 3.47, 31.15], [1.1, 3.47, 28.88], [-0.78, 2.22, 28.93], [-2.21, 4.1, 38.02], [-4.08, 2.81, 38.1], [-4.08, 2.81, 35.77], [-2.21, 4.09, 35.82], [-2.21, 4.09, 33.49], [-4.08, 2.81, 33.49], [-4.08, 2.81, 31.17], [-2.21, 4.1, 31.15], [-2.21, 4.08, 28.87], [-4.09, 2.81, 28.89], [-5.48, 4.74, 38.02], [-7.36, 3.45, 38.1], [-7.36, 3.46, 35.77], [-5.48, 4.73, 35.82], [-5.48, 4.74, 33.49], [-7.36, 3.45, 33.49], [-7.35, 3.42, 31.2], [-5.49, 4.72, 31.15], [-5.53, 4.71, 28.9], [-7.41, 3.45, 28.91], [-8.76, 5.38, 38.02], [-6.42, 9.86, 38.1], [-6.42, 9.86, 35.77], [-8.76, 5.37, 35.82], [-8.76, 5.38, 33.49], [-6.42, 9.86, 33.49], [-6.43, 9.85, 31.22], [-8.77, 5.37, 31.21], [-8.78, 5.37, 29.07], [-6.43, 9.87, 28.91]], "relaxed_positions_A": [[-6.32, 10.1, 6.7], [-6.32, 7.29, 7.13], [-4.22, 8.71, 7.64], [-10.53, 5.64, 8.14], [-8.42, 5.59, 8.39], [-6.32, 9.59, 9.22], [-6.32, 6.63, 9.89], [-4.21, 8.41, 10.63], [-6.32, 8.44, 10.82], [-8.43, 5.75, 11.6], [-6.32, 10.0, 11.99], [-6.32, 7.24, 12.4], [-8.43, 10.12, 13.82], [-4.21, 7.12, 14.23], [-6.32, 8.64, 14.62], [-8.43, 5.56, 15.41], [-10.53, 5.52, 15.58], [-4.21, 9.46, 16.29], [-8.43, 6.58, 17.09], [-6.32, 8.4, 17.8], [-8.43, 8.44, 17.97], [-10.53, 5.75, 18.77], [-8.43, 4.24, 19.16], [-4.21, 7.24, 19.56], [-6.32, 10.12, 20.99], [-6.32, 7.12, 21.39], [-4.19, 8.63, 21.8], [-10.52, 5.53, 22.6], [-8.39, 5.51, 22.77], [-6.37, 9.37, 23.33], [-6.18, 6.67, 24.29], [-8.11, 8.22, 25.4], [-6.1, 8.56, 25.15], [-8.98, 10.61, 25.72], [-6.33, 10.4, 25.67], [-5.3, 7.7, 26.68], [-6.32, 4.34, 6.7], [-2.11, 7.29, 7.13], [-4.22, 2.94, 7.64], [-6.32, 5.64, 8.14], [-4.21, 5.59, 8.39], [-6.32, 3.82, 9.22], [-2.11, 6.63, 9.89], [-4.21, 2.65, 10.63], [-2.11, 8.44, 10.82], [-4.21, 5.75, 11.6], [-6.32, 4.24, 11.99], [-2.11, 7.24, 12.4], [-8.43, 4.36, 13.82], [0.0, 7.12, 14.23], [-2.11, 8.64, 14.62], [-4.21, 5.56, 15.41], [-6.32, 5.52, 15.58], [-4.21, 3.7, 16.29], [-4.21, 6.58, 17.09], [-2.11, 8.4, 17.8], [-4.21, 8.44, 17.97], [-6.32, 5.75, 18.77], [-4.21, 4.24, 19.16], [0.0, 7.24, 19.56], [-6.32, 4.36, 20.99], [-2.11, 7.12, 21.39], [-4.22, 2.89, 21.79], [-6.28, 5.61, 22.57], [-4.2, 5.69, 22.6], [-6.05, 3.9, 23.54], [-2.07, 6.81, 24.11], [-3.99, 8.76, 24.71], [-6.21, 2.83, 25.22], [-8.26, 5.69, 25.77], [-6.03, 4.44, 26.36], [-1.97, 7.23, 26.63], [2.1, 4.34, 6.7], [-10.53, 7.29, 7.13], [-8.43, 8.71, 7.64], [2.11, 5.64, 8.14], [-8.42, 11.36, 8.39], [2.11, 3.82, 9.22], [-10.53, 6.63, 9.89], [-8.42, 8.41, 10.63], [-10.53, 8.44, 10.82], [-8.43, 11.52, 11.6], [2.11, 4.24, 11.99], [-10.53, 7.24, 12.4], [0.0, 4.36, 13.82], [-8.43, 7.12, 14.23], [-10.53, 8.64, 14.62], [-8.43, 11.32, 15.41], [2.11, 5.52, 15.58], [-8.43, 9.46, 16.29], [0.0, 0.81, 17.09], [-10.53, 8.4, 17.8], [0.0, 2.67, 17.97], [2.11, 5.75, 18.77], [-8.43, 10.0, 19.16], [-8.43, 7.24, 19.56], [2.11, 4.36, 20.99], [-10.53, 7.12, 21.39], [-8.43, 8.62, 21.77], [2.09, 5.53, 22.55], [-8.4, 11.28, 22.79], [2.09, 3.79, 23.7], [-10.29, 6.83, 24.12], [-0.32, 2.65, 24.59], [1.4, 2.15, 25.35], [-0.18, 5.55, 25.64], [1.42, 3.66, 26.52], [-11.89, 6.69, 26.67], [-2.11, 4.34, 6.7], [-2.11, 1.53, 7.13], [-0.0, 2.94, 7.64], [-2.11, 5.64, 8.14], [0.0, 5.59, 8.39], [-2.11, 3.82, 9.22], [2.11, 6.63, 9.89], [0.0, 2.65, 10.63], [-2.11, 2.68, 10.82], [0.0, 5.75, 11.6], [-2.11, 4.24, 11.99], [-2.11, 1.48, 12.4], [-4.21, 4.36, 13.82], [0.0, 1.35, 14.23], [-2.11, 2.87, 14.62], [0.0, 5.56, 15.41], [-2.11, 5.52, 15.58], [0.0, 3.7, 16.29], [0.0, 6.58, 17.09], [-2.11, 2.64, 17.8], [-4.21, 2.67, 17.97], [-2.11, 5.75, 18.77], [0.0, 4.24, 19.16], [0.0, 1.48, 19.56], [-2.11, 4.36, 20.99], [-2.11, 1.35, 21.39], [-0.0, 2.85, 21.79], [-2.13, 5.58, 22.54], [-0.03, 5.46, 22.68], [-2.34, 3.98, 23.73], [1.99, 6.56, 24.18], [-4.2, 2.55, 24.97], [-2.23, 2.51, 25.29], [-3.99, 5.74, 25.66], [-2.15, 4.05, 26.51], [1.84, 6.79, 26.64], [-12.05, 6.04, 38.04], [2.93, 4.76, 38.12], [2.93, 4.76, 35.78], [-12.05, 6.04, 35.83], [-12.05, 6.04, 33.5], [2.93, 4.76, 33.5], [2.93, 4.78, 31.19], [-12.04, 6.05, 31.19], [-12.0, 6.05, 28.93], [3.0, 4.77, 28.85], [1.53, 6.68, 38.04], [-0.34, 5.4, 38.12], [-0.34, 5.4, 35.78], [1.53, 6.68, 35.83], [1.53, 6.68, 33.5], [-0.34, 5.4, 33.5], [-0.34, 5.41, 31.18], [1.53, 6.68, 31.17], [1.55, 6.71, 28.89], [-0.32, 5.41, 28.8], [-1.75, 7.32, 38.04], [-3.62, 6.04, 38.12], [-3.62, 6.04, 35.78], [-1.75, 7.32, 35.83], [-1.75, 7.32, 33.5], [-3.62, 6.04, 33.5], [-3.62, 6.03, 31.17], [-1.75, 7.31, 31.17], [-1.75, 7.32, 28.88], [-3.66, 6.0, 28.83], [-5.02, 7.96, 38.04], [-6.9, 6.68, 38.12], [-6.9, 6.68, 35.78], [-5.03, 7.96, 35.83], [-5.02, 7.96, 33.5], [-6.9, 6.68, 33.5], [-6.87, 6.67, 31.22], [-5.03, 7.94, 31.19], [-5.06, 7.97, 28.87], [-6.95, 6.65, 28.9], [-8.3, 8.6, 38.04], [-10.17, 7.32, 38.12], [-10.17, 7.32, 35.78], [-8.3, 8.6, 35.83], [-8.3, 8.6, 33.5], [-10.17, 7.32, 33.5], [-10.19, 7.33, 31.22], [-8.3, 8.61, 31.2], [-8.29, 8.59, 29.0], [-10.12, 7.32, 28.92], [1.06, 3.48, 38.04], [-0.81, 2.19, 38.12], [-0.81, 2.2, 35.78], [1.06, 3.47, 35.83], [1.06, 3.48, 33.5], [-0.81, 2.19, 33.5], [-0.81, 2.21, 31.18], [1.07, 3.49, 31.17], [1.08, 3.49, 28.91], [-0.79, 2.24, 28.93], [-2.22, 4.12, 38.04], [-4.09, 2.83, 38.12], [-4.09, 2.84, 35.78], [-2.22, 4.12, 35.83], [-2.22, 4.12, 33.5], [-4.09, 2.84, 33.5], [-4.09, 2.83, 31.18], [-2.22, 4.13, 31.17], [-2.22, 4.1, 28.9], [-4.1, 2.83, 28.88], [-5.49, 4.76, 38.04], [-7.37, 3.47, 38.12], [-7.36, 3.48, 35.78], [-5.49, 4.76, 35.83], [-5.49, 4.76, 33.5], [-7.36, 3.48, 33.5], [-7.36, 3.45, 31.2], [-5.5, 4.75, 31.18], [-5.53, 4.73, 28.94], [-7.42, 3.48, 28.92], [-8.77, 5.4, 38.04], [-6.43, 9.88, 38.12], [-6.43, 9.88, 35.78], [-8.77, 5.4, 35.83], [-8.77, 5.4, 33.5], [-6.43, 9.88, 33.5], [-6.43, 9.87, 31.23], [-8.77, 5.39, 31.22], [-8.78, 5.4, 29.08], [-6.44, 9.89, 28.9]], "largest_force_eV_per_A": 0.031}, "notes_on_the_results": {"known_limit": "Against measurements of liquid metals on crystals with a gap, this method's works of separation did worse than predicting no change. They are those of ideal, clean faces, and can be many times the measured ones, above all on diamond, SiC and nitrides. Our DFT code often warns that a k-mesh, which is shifted off Γ, lacks the crystal's symmetry. For 107 bulk crystals with that warning, the HSE06 gaps were within 0.1 eV of VASP's. Its effect on the slabs is untested. ", "warnings": ["The joined cell has rearranged, moving an atom of F in BaZnF₄ by 1.5 Å, and another search could end elsewhere."]}, "run_times": ["structure search with the learned potential PET-MAD and D3 (234 atoms): 469 s on 16 vCPUs (AMD EPYC).", "r²SCAN+rVV10 potentials and edges of a bulk crystal in our DFT code (12 atoms): 6 s on 16 vCPUs (AMD EPYC).", "HSE06 band edges of a bulk crystal in our DFT code (12 atoms): 31 s on 16 vCPUs (Intel Xeon).", "r²SCAN+rVV10 relaxation of a slab in our DFT code, 3 runs (90 to 234 atoms): 81 to 1,308 s each on 16 vCPUs (AMD EPYC, Intel Xeon).", "r²SCAN+rVV10 single point of a slab in our DFT code, 2 runs (144 to 234 atoms): 186 to 900 s each on 60 vCPUs (AMD EPYC, Intel Xeon).", "r²SCAN+rVV10 single point of a slab in our DFT code (90 atoms): 174 s on 16 vCPUs (Intel Xeon)."]}